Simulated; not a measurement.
{"series": "Selective deposition: HfCl₄ [hafnium tetrachloride] on a layer of EtSH [ethanethiol] on each surface", "what_changes": "the surface", "about": "These values are gathered from the members' own records, and the series may have further members that aren't given here. A pair of members is compared in the methods that have both. The methods disagree on it if two put it in opposite orders, each by more than any stated margin, and it's otherwise too close to tell if one is within that margin. Signs are counted likewise. A percentage is null where the mean size is within the margin. Agreement between methods doesn't show that they're right.", "quantities": [{"quantity": "the whole precursor's adsorption energy on the full layer, in eV", "methods_and_checks": ["Plane-wave PAW DFT on slabs in the DFT code. Learned potentials proposed the structures, r²SCAN+rVV10 converged them, and any other method is a single point on those. Energies have no zero-point terms. Each member has the fastest of its searched reactions, by transition-state theory at 250 °C and 10 Pa, so the sort can change along the series. A product can fall back until its by-product leaves, or until a further step uses it up, which is assumed to take a second. An H atom that splits off an arriving molecule on a metal is assumed not to return. The layer is one packing in a small periodic cell, on an ideal slab, and a missing molecule repeats in every cell. A real layer has a range of gaps, and boundaries and dirt, and can spread aside to make room. A co-reactant can also change it, as by hydrolysing a silane's remaining ligands. So these numbers don't say whether a real film grows. No barrier in a layer has been checked against a measurement. Forty cases on layers were searched again, from another seed and with twice the effort. In r²SCAN+rVV10, 76 bound states moved by 0.06 eV on average (5% of the binding), and three were lower by 0.2 to 0.9 eV. 126 reactions' tops moved by 0.15 eV (13% of their mean distance from the gas's level): 12 were lower by 0.2 to 1.3 eV, and 14 higher by 0.2 to 1.0. So the fastest rate at 250 °C moved over a hundredfold on 17 of 75 faces. Both searches share their potentials and their rules for sites, and can miss the same path. These are calculated steps on ideal slabs, and no forecast of whether or where a film grows, even where the methods agree. A rule that we built on such steps called 22 of 50 published cases of selective deposition rightly (44%), where always saying “no selectivity” gets 25."], "members": [{"member": "bare Cu(111)", "r²SCAN+rVV10": -0.32, "rev-vdW-DF2": -0.27, "optB88-vdW": -0.42}, {"member": "bare Ru(0001)", "r²SCAN+rVV10": -0.41, "rev-vdW-DF2": -0.27, "optB88-vdW": -0.43}, {"member": "bare W(110)", "r²SCAN+rVV10": -0.3, "rev-vdW-DF2": -0.26, "optB88-vdW": -0.4}]}, {"quantity": "the energy of the fastest reaction's top on the full layer, from the reactants, in eV"}, {"quantity": "the whole precursor's adsorption energy on the layer with one molecule missing, in eV", "methods_and_checks": ["Plane-wave PAW DFT on slabs in the DFT code. Learned potentials proposed the structures, r²SCAN+rVV10 converged them, and any other method is a single point on those. Energies have no zero-point terms. Each member has the fastest of its searched reactions, by transition-state theory at 250 °C and 10 Pa, so the sort can change along the series. A product can fall back until its by-product leaves, or until a further step uses it up, which is assumed to take a second. An H atom that splits off an arriving molecule on a metal is assumed not to return. The layer is one packing in a small periodic cell, on an ideal slab, and a missing molecule repeats in every cell. A real layer has a range of gaps, and boundaries and dirt, and can spread aside to make room. A co-reactant can also change it, as by hydrolysing a silane's remaining ligands. So these numbers don't say whether a real film grows. No barrier in a layer has been checked against a measurement. Forty cases on layers were searched again, from another seed and with twice the effort. In r²SCAN+rVV10, 76 bound states moved by 0.06 eV on average (5% of the binding), and three were lower by 0.2 to 0.9 eV. 126 reactions' tops moved by 0.15 eV (13% of their mean distance from the gas's level): 12 were lower by 0.2 to 1.3 eV, and 14 higher by 0.2 to 1.0. So the fastest rate at 250 °C moved over a hundredfold on 17 of 75 faces. Both searches share their potentials and their rules for sites, and can miss the same path. These are calculated steps on ideal slabs, and no forecast of whether or where a film grows, even where the methods agree. A rule that we built on such steps called 22 of 50 published cases of selective deposition rightly (44%), where always saying “no selectivity” gets 25."], "members": [{"member": "bare Cu(111)", "r²SCAN+rVV10": -1.2, "rev-vdW-DF2": -0.84, "optB88-vdW": -1.1}, {"member": "bare Ru(0001)", "r²SCAN+rVV10": -0.31, "rev-vdW-DF2": -0.2, "optB88-vdW": -0.37}, {"member": "bare W(110)", "note": "It binds more strongly beyond a barrier to its entry.", "r²SCAN+rVV10": -0.54, "rev-vdW-DF2": -0.34, "optB88-vdW": -0.49}]}, {"quantity": "the energy of the fastest reaction's top on the layer with one molecule missing, from the reactants, in eV"}]}